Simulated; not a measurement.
{"property": "energy of slip along a plane", "host": "Rh", "host_structure": "fcc", "slip": "slip by 1/6[1 1 -2] on (1 1 1)", "condition": "−3% of normal strain", "series": ["The slip by 1/6[1 1 -2] on (1 1 1) in fcc Rh, by normal strain"], "definition": "It's the generalised stacking-fault energy: the excess over the perfect crystal, for each unit of area, as the crystal above a plane slips on that below. Its highest value is the unstable fault energy, and isn't a dislocation's Peierls barrier. On the straight path the atoms and the cell relax only along the normal. No atom relaxes along the vector, and the plane keeps its smallest cell, so a lower route may exist. The strain lies along the normal, with the plane's lattice held. Every functional's energy is at r²SCAN's constant normal stress, and counts the work done against that, which is most of the strain's effect, so their agreement on it says little.", "method": "r²SCAN, with plane waves and PAW, in a leaning periodic cell of 10 atoms with no vacuum, and one slip plane in its 21 Å. The learned potential PET-MAD mapped 77 shifts, up to 0.5 Å to either side of the straight path, in the unstrained neutral crystal. It found no route over 4% lower, and r²SCAN's top fell by under 2% when it was shaken and freed sideways. The plane waves faded out smoothly about a cutoff of 450 eV, with Gaussian smearing of 0.2 eV, and energies are taken to zero width. It was relaxed on 17×17×2 (generalised) k-points, and its energy is on 32×32×4 (generalised). The DFT code's search for lower electronic states ran on each final structure, and included magnetic ones. PBEsol, RPBE and LDA repeated the highest points and the end as single points on r²SCAN's structures, at 360, 360 and 360 eV. The structures were scaled by 0.995 for PBEsol, 1.014 for RPBE and 0.988 for LDA, which brings the pure host to that functional's own volume. There is no spin–orbit coupling, and no vibration or temperature. Neighbours are listed out to 3.28 Å, or to 1.22 times the nearest one's distance if that is more.", "known_errors": "The energy of slip hasn't been checked against measurements. Cells half as long again moved six curves' tops by 0.3% on average. A search on a wider grid, with about four times the points, found no lower unbroken path for any of 20 curves drawn at random. The effect of strain or of carriers hasn't been checked against measurements.", "geometry_r2SCAN": {"vector_in_the_printed_cells_ang": [1.344, 0.776, 0.0], "its_length_ang": 1.552, "gap_between_the_atomic_planes_ang": 2.129}, "straight_path": {"highest_energy_mJ_per_m2": {"r2SCAN": 597, "PBEsol": 629, "RPBE": 537, "LDA": 656}, "agreement": "The methods agree on the sign. They span 119, or 20% of their mean size.", "its_share_of_the_vector": 0.55, "steepest_slope_r2SCAN_GPa": 11.26, "curve_r2SCAN": {"share_of_the_vector": [0.1, 0.2, 0.3, 0.4, 0.5, 0.55, 0.6, 0.7, 0.8, 0.9, 1.0], "energy_mJ_per_m2": [67.1, 222, 392, 523, 590, 597, 587, 519, 407, 293, 241], "restoring_stress_GPa": [7.87, 11.07, 10.0, 6.49, 1.99, -0.33, -2.57, -6.34, -8.08, -6.2, 0.0], "expansion_along_the_normal_ang": [0.01, 0.02, 0.03, 0.05, 0.05, 0.05, 0.04, 0.03, 0.01, -0.01, -0.02], "shortest_distance_across_the_plane_ang": ["Rh–Rh 2.60", "Rh–Rh 2.59", "Rh–Rh 2.58", "Rh–Rh 2.58", "Rh–Rh 2.58", "Rh–Rh 2.58", "Rh–Rh 2.58", "Rh–Rh 2.59", "Rh–Rh 2.59", "Rh–Rh 2.61", "Rh–Rh 2.64"]}, "at_the_highest_point_r2SCAN": {"on_the_coarser_mesh_mJ_per_m2": 606, "nearest_inequivalent_atoms": [{"element": "Rh", "height_ang": -5.34, "neighbours_ang": "6 Rh at 2.634, 6 Rh at 2.688", "bader_charge_e": 0.0}, {"element": "Rh", "height_ang": -3.22, "neighbours_ang": "3 Rh at 2.624, 3 Rh at 2.633, 6 Rh at 2.688", "bader_charge_e": 0.01}, {"element": "Rh", "height_ang": -1.1, "neighbours_ang": "2 Rh at 2.584, 3 Rh at 2.624, 6 Rh at 2.688, 1 Rh at 3.151, 1 Rh at 3.263", "bader_charge_e": -0.01}], "cell_ang": [[2.688, 0.0, 0.0], [1.344, 2.328, 0.0], [-0.605, 1.203, 21.336]], "atoms_ang": ["Rh 1.344 0.776 1.040", "Rh 2.688 1.552 3.169", "Rh 1.344 2.328 5.299", "Rh 1.344 0.776 7.425", "Rh 2.688 1.552 9.541", "Rh 2.083 2.754 11.746", "Rh 2.083 1.203 13.862", "Rh 0.739 1.979 15.989", "Rh 2.083 2.754 18.118", "Rh 2.083 1.203 20.247"]}}, "energy_at_the_straight_path's_end_mJ_per_m2": {"r2SCAN": 241, "PBEsol": 217, "RPBE": 180, "LDA": 231}, "perfect_crystal_r2SCAN": {"space_group": "Fm-3m (225)", "unstrained_cell_to_which_the_indices_refer": {"a_ang": 3.801, "b_ang": 3.801, "c_ang": 3.801, "alpha": 90.0, "beta": 90.0, "gamma": 90.0}, "bulk_modulus_at_fixed_shape_and_sites_GPa": 281, "stress_xx_yy_zz_GPa_tension_positive": [-5.2, -5.2, -18.6], "atoms": [{"element": "Rh", "neighbours_ang": "6 Rh at 2.634, 6 Rh at 2.688", "bader_charge_e": 0.0}]}, "run_times": ["r²SCAN relaxation of the perfect crystal, in the DFT code (1 atoms): 13 s on 8 vCPUs (AMD EPYC).", "a search of paths of slip on the learned potential PET-MAD (6 atoms): 23 s on 16 vCPUs (Intel Xeon).", "r²SCAN single points of the perfect crystal, in the DFT code (10 atoms): 171 s on 8 vCPUs (AMD EPYC).", "r²SCAN relaxations and single points along a slip, in the DFT code, 3 runs (10 atoms): 157 to 1,506 s each on 16 vCPUs (AMD EPYC).", "PBEsol search for the perfect crystal's volume, in the DFT code (1 atoms): 7 s on 8 vCPUs (AMD EPYC).", "PBEsol single points on r²SCAN's structures, in the DFT code (10 atoms): 111 s on 16 vCPUs (AMD EPYC).", "RPBE search for the perfect crystal's volume, in the DFT code (1 atoms): 8 s on 8 vCPUs (AMD EPYC).", "RPBE single points on r²SCAN's structures, in the DFT code (10 atoms): 129 s on 16 vCPUs (AMD EPYC).", "LDA search for the perfect crystal's volume, in the DFT code (1 atoms): 5 s on 8 vCPUs (AMD EPYC).", "LDA single points on r²SCAN's structures, in the DFT code (10 atoms): 98 s on 16 vCPUs (AMD EPYC)."]}